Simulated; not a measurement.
{"material": "I4/mmm NbPd₃(001) on I-4 Hg₂GeSe₄(001)", "family": "metals on semiconductors and insulators", "design": {"substrate": "Hg2GeSe4", "film": "NbPd3", "fit": 1}, "method": "One abrupt interface between two stoichiometric slabs in vacuum, at 0 K, with the film strained to the substrate. Indices are on the axes of each space group's standard setting. Each crystal was relaxed beforehand in r²SCAN+rVV10 in VASP. The learned potential PET-MAD ranked its faces and endings, and with D3 chose the arrangement, and but for magnetic metals and some other magnets set the film's thinning and inner displacements and each slab's far face, which DFT holds as they are. r²SCAN+rVV10 in our DFT code (PAW, 480 eV, dipole correction) relaxed up to 6 Å on each side of the interface, and the same atoms of each slab alone, for up to three pairs of endings. The values are those of the pair with the highest work of separation less the cost of its two cuts, which is the potential's less what the bare slabs gain in DFT. Band edges are those of the unstrained bulk crystals in HSE06, plus any spin–orbit shift from r²SCAN in VASP, lined up by the atoms' potentials in each slab's middle, and followed to the interface along any field there.", "check_against_measurements": {"summary": "The barriers were compared with published measurements on 249 pairs, whatever face was measured and with a pair's two barriers related by its measured gap, and were 0.45 eV off for electrons and 0.53 for holes (root mean square), with the largest misses on wide gaps. Their differences between two substrates under one metal beat predicting none, though for electrons only narrowly without the gaps of over 5 eV, but those between two metals on one substrate didn't: they were 0.44 eV off against 0.38, though 70% of those measured at 0.2 eV or more had the right sign. The works were compared with those of 62 pairs, mostly from liquid drops on ceramics or glass and then raised by 28% (the median by which the solid metals' calculated surface energies exceed their liquids' measured surface tensions), and were 0.76 J/m² too high on average, most of all on nitrides, SiC and diamond, and their differences were worse than predicting none (1.04 against 0.54 J/m²). The dipole is unchecked. Where two metals' barriers were calculated to differ by 0.65 eV or more, the measured difference was typically a third of that, so a ranking of metals is the calculation's, and may not hold in real contacts. The 25 electron barriers that were calculated at 0.6 eV or less, with 1.5 eV or more for holes, were 0.5 eV too low on average. About a fifth of the library was added after this comparison: most of its magnets, ordered alloys and semimetals, every crystal of over 24 atoms, and those with Pr, Nd or a noble gas. Eleven electron barriers with those metals, seven of them Cr's, were then 0.77 eV off, or 0.43 without Cr on BN, which was 2.2 eV too low. Three more were stopped unfinished.", "properties": {"electron barrier": {"bar": "missed, with an error in a change of substrate of 0.63 eV, against a bar of 0.40 and 1.31 for predicting no change", "least_change_taken_as_resolved": "0.65 eV"}, "hole barrier": {"bar": "missed, with an error in a change of substrate of 0.80 eV, against a bar of 0.40 and 1.71 for predicting no change", "least_change_taken_as_resolved": "0.8 eV"}}, "failed": {"a barrier's change between two metals on one substrate": "an error of 0.44 eV, against a bar of 0.40 and 0.38 for predicting no change", "work of separation": "an error in a change of 1.04 J/m², against a bar of 0.45 and 0.54 for predicting no change"}}, "known_limit": "Against measurements of liquid metals on crystals with a gap, this method's works of separation did worse than predicting no change. They are those of ideal, clean faces, and can be many times the measured ones, above all on diamond, SiC and nitrides. Our DFT code often warns that a k-mesh, which is shifted off Γ, lacks the crystal's symmetry. For 107 bulk crystals with that warning, the HSE06 gaps were within 0.1 eV of VASP's. Its effect on the slabs is untested.", "warnings": ["Nothing tests how far the two crystals would react in time, or whether this interface could be grown. Other faces, endings or oxygen contents can give very different values."], "caution": "Some of these results are doubtful; see the notes after them.", "substrate": {"formula": "Hg2GeSe4", "space_group": "I-4", "lattice_lengths_A": [5.728, 5.728, 11.331], "face": "(001)", "cells_in_the_ending": 2, "outer_planes_before_relaxing": "Hg, Se₄ at 1.3 Å, Hg₂Ge₂ at 2.8 Å", "on_the_relaxed_bare_face": "each element's outermost atom lies at a depth of 0.0 Å for Hg, 0.1 Å for Se and 1.5 Å for Ge", "hse06_gap_eV": 1.12, "r2scan_rvv10_gap_without_spin_orbit_coupling_eV": 0.77, "spin_orbit_coupling_included": true, "bare_ionisation_energy_eV": 5.76, "bare_electron_affinity_eV": 4.64}, "film": {"formula": "NbPd3", "space_group": "I4/mmm", "lattice_lengths_A": [3.896, 3.896, 7.995], "face": "(001)", "cells_in_the_ending": 1, "outer_planes_before_relaxing": "NbPd, Pd₂ at 2.0 Å", "on_the_relaxed_bare_face": "each element's outermost atom lies at a depth of 0.0 Å for Pd and 0.1 Å for Nb", "note": "The lattice lengths are the unstrained crystal's, and the bare levels the strained film's.", "bare_work_function_eV": 4.71}, "fit": "4 cells of NbPd₃(001) on 2 of Hg₂GeSe₄(001), with [110] along [010], in 65.6 Å² and 104 atoms; the film is strained by +4.0% and +4.0% in the plane and −4.2% along its normal", "values": {"electron_barrier_eV": 0.34, "hole_barrier_eV": 0.78, "work_of_separation_J_per_m2": 2.87, "shortest_distance_across_A": 2.47, "interface_dipole_eV": -0.27}, "standard_errors": {}, "definitions": {"electron_barrier_eV": "The substrate's conduction edge less the Fermi level.", "hole_barrier_eV": "The Fermi level less the substrate's valence edge.", "work_of_separation_J_per_m2": "The energy to part the interface into two relaxed slabs, with the film still strained.", "shortest_distance_across_A": "The shortest distance between an atom of the substrate and one of the film.", "interface_dipole_eV": "How far joining raises the film's levels against the substrate's, from where a common vacuum level puts them."}, "search": ["the learned potential PET-MAD, with D3's dispersion, relaxed 32 placings of 2 pairs of endings, and has a work of separation of 2.84 J/m² for this one", "Hg₂GeSe₄(001) is made neutral by a partly filled outer plane, and ends, before relaxing and in 2 cells of its face, in Hg, Se₄ at 1.3 Å, Hg₂Ge₂ at 2.8 Å", "NbPd₃ ends, before relaxing and in one cell of its face, in NbPd, Pd₂ at 2.0 Å"], "other_endings": [], "bonding": "shortest distance across 2.47 Å (Pd–Se, the film's atom first); contacts within 1.17 times their covalent radii and 0.7 Å of both atoms' shortest: Pd–Se 12.2 per nm² at 2.47–2.72 Å, Nb–Se 12.2 per nm² at 2.50–2.76 Å, Pd–Hg 3.0 per nm² at 2.75 Å, Nb–Hg 3.0 per nm² at 2.86–2.98 Å", "structure": {"cell_A": [[0.0, 5.728, 0.0], [-11.456, 0.0, 0.0], [0.0, 0.0, 46.08]], "symbols": "Hg Se Se Se Se Hg Ge Hg Ge Se Se Se Se Hg Hg Se Se Se Se Hg Ge Hg Ge Se Se Se Se Hg Hg Se Se Se Se Hg Ge Hg Ge Se Se Se Se Hg Hg Se Se Se Se Hg Ge Hg Ge Se Se Se Se Hg Pd Pd Nb Pd Pd Pd Nb Pd Pd Pd Nb Pd Pd Pd Nb Pd Pd Pd Nb Pd Pd Pd Nb Pd Pd Pd Nb Pd Pd Pd Nb Pd Pd Pd Nb Pd Pd Pd Nb Pd Pd Pd Nb Pd Pd Pd Nb Pd", "substrate_atoms": 56, "positions_from_the_learned_potential_A": [[-2.87, 0.0, 7.09], [-1.01, 4.12, 7.34], [-10.27, 1.37, 7.21], [-6.92, 4.37, 7.21], [-4.73, 1.61, 7.34], [-8.59, 2.87, 8.57], [-11.28, 0.02, 8.78], [-2.87, 2.87, 9.08], [-5.91, 5.71, 8.78], [-9.91, 4.57, 10.3], [-1.43, 1.02, 10.3], [-4.31, 4.71, 10.29], [-7.27, 1.16, 10.3], [-0.0, 2.86, 11.63], [-5.73, 2.86, 11.63], [-9.68, 1.37, 12.97], [-7.5, 4.36, 12.97], [-3.95, 1.37, 12.97], [-1.78, 4.36, 12.97], [-5.73, 5.73, 14.46], [-8.59, 2.86, 14.46], [-0.0, 5.73, 14.46], [-2.86, 2.86, 14.46], [-7.1, 1.78, 15.96], [-10.09, 3.95, 15.96], [-1.37, 1.78, 15.96], [-4.36, 3.95, 15.96], [-8.59, 5.73, 17.3], [-2.86, 5.73, 17.3], [-6.82, 4.23, 18.63], [-4.64, 1.5, 18.63], [-1.09, 4.23, 18.63], [-10.37, 1.5, 18.63], [-2.86, 2.86, 20.13], [-5.73, 5.73, 20.13], [-8.59, 2.86, 20.13], [-0.0, 5.73, 20.13], [-4.23, 4.64, 21.62], [-7.22, 1.09, 21.62], [-9.96, 4.64, 21.62], [-1.5, 1.09, 21.62], [-5.67, 2.78, 22.84], [-0.09, 2.93, 22.98], [-3.67, 1.65, 24.23], [-1.32, 4.6, 24.63], [-10.02, 1.23, 24.45], [-7.57, 4.15, 24.3], [-11.26, 0.44, 26.76], [-3.23, 3.61, 25.58], [-5.28, 5.4, 25.22], [-8.24, 2.25, 25.63], [-1.53, 3.23, 27.97], [-3.79, 0.29, 28.05], [-5.81, 3.02, 27.59], [-9.5, 3.24, 27.85], [-7.38, 0.33, 27.34], [-1.15, 3.2, 38.99], [-9.74, 3.2, 38.99], [-11.17, 1.77, 37.24], [-11.18, 4.63, 37.21], [-9.74, 3.2, 35.28], [-1.15, 3.2, 35.28], [-11.16, 4.63, 33.4], [-11.15, 1.74, 33.39], [-1.02, 3.19, 31.46], [-9.77, 3.19, 31.43], [-11.17, 1.84, 29.42], [-11.24, 4.84, 29.16], [-6.88, 3.2, 38.99], [-4.01, 3.2, 38.99], [-5.45, 1.77, 37.24], [-5.45, 4.63, 37.21], [-4.02, 3.2, 35.28], [-6.88, 3.2, 35.28], [-5.48, 4.63, 33.41], [-5.47, 1.79, 33.41], [-6.9, 3.2, 31.45], [-4.1, 3.23, 31.47], [-5.4, 1.76, 29.59], [-5.58, 4.74, 29.39], [-4.01, 0.33, 38.99], [-1.15, 0.33, 38.99], [-2.58, 4.63, 37.24], [-2.58, 1.76, 37.21], [-1.15, 0.33, 35.28], [-4.02, 0.33, 35.28], [-2.56, 1.79, 33.34], [-2.55, 4.6, 33.34], [-4.06, 0.33, 31.57], [-1.08, 0.33, 31.44], [-2.58, 4.64, 29.8], [-2.6, 1.78, 29.67], [-9.74, 0.33, 38.99], [-6.88, 0.33, 38.99], [-8.31, 4.63, 37.24], [-8.31, 1.76, 37.21], [-6.88, 0.33, 35.28], [-9.74, 0.33, 35.28], [-8.33, 1.76, 33.36], [-8.33, 4.63, 33.36], [-9.78, 0.29, 31.41], [-6.88, 0.36, 31.47], [-8.3, 4.61, 29.65], [-8.38, 1.67, 29.53]], "relaxed_positions_A": [[-2.87, 0.0, 7.09], [-1.01, 4.12, 7.34], [-10.27, 1.37, 7.21], [-6.92, 4.37, 7.21], [-4.73, 1.61, 7.34], [-8.59, 2.87, 8.57], [-11.28, 0.02, 8.78], [-2.87, 2.87, 9.08], [-5.91, 5.71, 8.78], [-9.91, 4.57, 10.3], [-1.43, 1.02, 10.3], [-4.31, 4.71, 10.29], [-7.27, 1.16, 10.3], [0.0, 2.86, 11.63], [-5.73, 2.86, 11.63], [-9.68, 1.37, 12.97], [-7.5, 4.36, 12.97], [-3.95, 1.37, 12.97], [-1.78, 4.36, 12.97], [-5.73, 5.73, 14.46], [-8.59, 2.86, 14.46], [0.0, 5.73, 14.46], [-2.86, 2.86, 14.46], [-7.1, 1.78, 15.96], [-10.09, 3.95, 15.96], [-1.37, 1.78, 15.96], [-4.36, 3.95, 15.96], [-8.59, 5.73, 17.3], [-2.86, 5.73, 17.3], [-6.82, 4.23, 18.63], [-4.64, 1.5, 18.63], [-1.09, 4.23, 18.63], [-10.37, 1.5, 18.63], [-2.86, 2.86, 20.13], [-5.73, 5.73, 20.13], [-8.59, 2.86, 20.13], [0.0, 5.73, 20.13], [-4.23, 4.64, 21.62], [-7.22, 1.09, 21.62], [-9.96, 4.64, 21.62], [-1.5, 1.09, 21.62], [-5.68, 2.8, 22.87], [-0.17, 3.0, 22.97], [-3.72, 1.62, 24.21], [-1.46, 4.61, 24.62], [-10.18, 1.22, 24.46], [-7.7, 4.13, 24.15], [-11.26, 0.48, 26.84], [-3.33, 3.56, 25.58], [-5.37, 5.39, 25.34], [-8.33, 2.26, 25.47], [-1.47, 3.22, 27.94], [-3.89, 0.39, 28.05], [-6.33, 3.12, 28.02], [-9.58, 3.23, 27.82], [-7.59, 0.26, 27.11], [-1.04, 3.21, 38.99], [-9.63, 3.21, 38.99], [-11.06, 1.78, 37.24], [-11.06, 4.64, 37.21], [-9.63, 3.21, 35.27], [-1.04, 3.21, 35.28], [-11.04, 4.65, 33.38], [-11.03, 1.76, 33.36], [-0.97, 3.21, 31.47], [-9.65, 3.21, 31.38], [-11.1, 1.84, 29.49], [-11.16, 4.78, 29.19], [-6.77, 3.21, 38.99], [-3.9, 3.21, 38.99], [-5.33, 1.78, 37.24], [-5.34, 4.64, 37.21], [-3.9, 3.21, 35.27], [-6.77, 3.21, 35.28], [-5.38, 4.64, 33.42], [-5.38, 1.8, 33.39], [-6.83, 3.22, 31.49], [-3.88, 3.22, 31.55], [-5.27, 1.73, 29.81], [-5.27, 4.66, 29.64], [-3.9, 0.35, 38.99], [-1.04, 0.35, 38.99], [-2.47, 4.65, 37.24], [-2.47, 1.78, 37.21], [-1.04, 0.34, 35.27], [-3.9, 0.35, 35.28], [-2.42, 1.79, 33.41], [-2.41, 4.62, 33.4], [-3.88, 0.34, 31.65], [-0.99, 0.32, 31.46], [-2.49, 4.7, 29.74], [-2.5, 1.77, 29.65], [-9.63, 0.35, 38.99], [-6.77, 0.35, 38.99], [-8.2, 4.65, 37.24], [-8.2, 1.78, 37.21], [-6.77, 0.34, 35.27], [-9.63, 0.35, 35.28], [-8.24, 1.76, 33.37], [-8.24, 4.66, 33.36], [-9.65, 0.33, 31.35], [-6.82, 0.36, 31.47], [-8.15, 4.54, 29.52], [-8.21, 1.69, 29.37]], "largest_force_eV_per_A": 0.024}, "notes_on_the_results": {"warnings": ["Hg₂GeSe₄'s bare levels, and so the dipole, are those of its partly filled plane, and may be far from a real surface's. So may the line-up, where the crystals hardly bond.", "The joined cell has rearranged, moving an atom of Se in Hg₂GeSe₄ by 2.3 Å, and another search could end elsewhere.", "The crystals have begun to react or mix, and the values include that. These atoms have lost at least half of their shortest bonds to their own crystal, and are bonded to the other: 3 Se of Hg₂GeSe₄ (from Hg to Pd) and 1 Se of Hg₂GeSe₄ (from Ge to Pd)."]}, "run_times": ["structure search with the learned potential PET-MAD and D3 (104 atoms): 279 s on 16 vCPUs (AMD EPYC).", "r²SCAN+rVV10 potentials and edges of a bulk crystal in our DFT code (7 atoms): 12 s on 16 vCPUs (AMD EPYC).", "HSE06 band edges of a bulk crystal in our DFT code (7 atoms): 19 s on 16 vCPUs (AMD EPYC).", "r²SCAN+rVV10 relaxation of a slab in our DFT code, 3 runs (48 to 104 atoms): 42 to 635 s each on 16 vCPUs (Intel Xeon).", "r²SCAN+rVV10 single point of a slab in our DFT code, 3 runs (48 to 104 atoms): 36 to 600 s each on 16 vCPUs (Intel Xeon)."]}